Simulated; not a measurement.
{"formula": "Rb2HPO3", "space_group": "Pnma", "property": "orbital make-up of the electronic states", "method": {"name": "r²SCAN, with Löwdin's projections of the states", "program": "our DFT code", "known_error": "In our tests on 61 crystals, our DFT code and VASP agreed within 0.05 eV on a centre and 1 point on a share nine times in ten, but another choice of orbitals often changes a share by 10 to 60% of itself, and typically moves a centre by 0.1 eV, or by 0.3 for an early metal's d and 0.7 for a metal's p."}, "notes": ["Our DFT code projects the states on free atoms' orbitals, made orthogonal by Löwdin's method, and our own script averages over energy, so counts and shares are approximate.", "A shell's centre is the mean energy of the middle 80% of its filled states, over all its element's atoms, and its marks are the means around their 10% and 90% points. Its count includes its share of the bonds, so a formally empty shell has one too.", "What a shell has below the lowest energy that is counted, as in the 2s bands of N, O and F, is left out, so its count can be short.", "Energies are from the valence-band top, and states are counted down to −12 eV, or −17 for Rb 4p. A shell may have gaps between its marks, so its centre is a mean and needn't be a level. Weight in a distant band can pull a mark far out, and the centre too.", "The shares of the highest filled and the lowest empty state are means over any states that are degenerate with them. Those within 0.3 eV can differ, since a flatter band nearby can outweigh that state.", "These states are calculated without spin–orbit coupling, which would split Rb 4p.", "The remaining notes are on the crystal's structure and ground state.", "The gap in r²SCAN is typically 20 to 30% too narrow, by our tests."], "caution": "Some of these results are doubtful; see the notes after them.", "values": {"filled_shells": {"Rb 4p": {"electrons_per_atom": 6.0, "centre_eV": -9.03, "lower_mark_eV": -9.4, "upper_mark_eV": -8.4}, "H 1s": {"electrons_per_atom": 1.2, "centre_eV": -3.77, "lower_mark_eV": -7.6, "upper_mark_eV": -0.9}, "P 3p": {"electrons_per_atom": 1.5, "centre_eV": -4.86, "lower_mark_eV": -7.6, "upper_mark_eV": -3.4}, "O 2p": {"electrons_per_atom": 5.1, "centre_eV": -2.02, "lower_mark_eV": -4.9, "upper_mark_eV": -0.4}}, "shares_within_0.3_eV_of_the_valence_band_top_percent": {"O 2p": 98, "the rest": 2}, "shares_within_0.3_eV_of_the_conduction_band_bottom_percent": {"O 2p": 7, "P 3p": 6, "H 1s": 4, "the rest": 83}, "shares_of_the_highest_filled_state_percent": {"O 2p": 99, "the rest": 1}, "shares_of_the_lowest_empty_state_percent": {"O 2p": 5, "P 3p": 4, "H 1s": 4, "the rest": 86}}, "structure": {"cell": {"a": 7.779, "b": 6.161, "c": 10.543}, "sites": [["Rb", "4c", 0.0122, 0.25, 0.2248], ["Rb", "4c", 0.1634, 0.25, 0.5794], ["H", "4c", 0.0437, 0.25, 0.9414], ["P", "4c", 0.2261, 0.25, 0.9187], ["O", "4c", 0.3082, 0.25, 0.05], ["O", "8d", 0.2391, 0.5433, 0.3442]], "relaxed_in": "r²SCAN", "starting_structure": "a guess, made by putting other elements into another crystal's structure, and relaxing or resizing it with learned potentials"}, "ground_state": {"method": "r²SCAN", "program": "our DFT code", "energy_above_hull_meV_per_atom": 0, "magnetic_order": "none"}, "notes_on_the_results": {"notes": ["The highest energy at which Rb 4p holds most of the states is −8.40 eV, and the next band begins 0.90 eV above that.", "The rest of the states lies in shells that aren't named, such as most elements' outer s, or in no orbital, as between the atoms. At the conduction-band bottom it is so large that the named shells are a poor description. Most metals' empty p shells aren't projected on, so their neighbours' counts and shares take in part of that weight."]}, "run_times": {"this_property": ["Our DFT code, r²SCAN single point with density of states (28 atoms, 48 k-points, 378-point k-mesh for the density of states): 56 s on 16 vCPUs (Intel Xeon)."]}}